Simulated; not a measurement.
{"series": "Diffusion of the Si interstitial along grain boundaries of WSi2 (C11b)", "what_changes": "the boundary", "about": "These values are gathered from the members' own records, and the series may have further members that aren't given here. A pair of members is compared in the methods that have both. The methods disagree on it if two put it in opposite orders, each by more than any stated margin, and it's otherwise too close to tell if one is within that margin. Signs are counted likewise. A percentage is null where the mean size is within the margin. Agreement between methods doesn't show that they're right.", "quantities": [{"quantity": "migration barrier in the easiest direction, in eV", "methods_and_checks": ["r²SCAN forms and saddles in the DFT code, from a learned potential's search, with the other methods as single points on those structures, scaled to their own lattices. They're at 0 K, with one defect in a small periodic cell. Each migration barrier counts from the lowest state in its own cell, so a boundary that binds the mover can have a higher one than the crystal and still carry more. A migration barrier leaves out the cost of forming the defect. Antisites weren't sought beside a guest, while one of the host's own defects stands for any small group that was found with that atom less or more. Too few measurements could be compared to pass or fail our migration barriers in conducting compounds. The mean error of r²SCAN was 1.56 eV for 3 loosely measured activation energies of guests in films of TiN (205% of their size, with all of ours too high). Such measurements disagree widely, and a film may have open gaps between its grains."], "members": [{"member": "(103)[010] symmetric tilt boundary", "r²SCAN": 0.49, "PBEsol": 0.51, "RPBE": 0.52}, {"member": "(211) twin boundary", "r²SCAN": 0.97, "PBEsol": 1.03, "RPBE": 0.93}, {"member": "(112)[1-10] symmetric tilt boundary", "r²SCAN": 1.11, "PBEsol": 1.2, "RPBE": 1.08}, {"member": "(114)[1-10] symmetric tilt boundary", "r²SCAN": 0.29, "PBEsol": 0.24, "RPBE": 0.23}], "agreement": {"margin": 0.05, "all methods": {"on_each_member's_sign": {"agree": 4, "disagree": 0}, "on_each_pair's_order": {"agree": 6, "disagree": 0}}, "PBEsol against r²SCAN": {"on_each_member's_sign": {"agree": 4, "disagree": 0}, "on_each_pair's_order": {"agree": 6, "disagree": 0}, "mean_difference": 0.03, "mean_absolute_difference_as_percent_of_the_mean_size": 7.7, "mean_absolute_difference_in_changes_between_members_as_percent_of_their_mean_size": 15.6}, "RPBE against r²SCAN": {"on_each_member's_sign": {"agree": 4, "disagree": 0}, "on_each_pair's_order": {"agree": 6, "disagree": 0}, "mean_difference": -0.025, "mean_absolute_difference_as_percent_of_the_mean_size": 5.6, "mean_absolute_difference_in_changes_between_members_as_percent_of_their_mean_size": 9.5}}}, {"quantity": "segregation energy of the lowest state, in eV (negative where it's bound)", "methods_and_checks": ["r²SCAN forms and saddles in the DFT code, from a learned potential's search, with the other methods as single points on those structures, scaled to their own lattices. They're at 0 K, with one defect in a small periodic cell. Each migration barrier counts from the lowest state in its own cell, so a boundary that binds the mover can have a higher one than the crystal and still carry more. A migration barrier leaves out the cost of forming the defect. Antisites weren't sought beside a guest, while one of the host's own defects stands for any small group that was found with that atom less or more. Too few measurements could be compared to pass or fail our migration barriers in conducting compounds. The mean error of r²SCAN was 1.56 eV for 3 loosely measured activation energies of guests in films of TiN (205% of their size, with all of ours too high). Such measurements disagree widely, and a film may have open gaps between its grains. The perfect crystal's energy, from which a segregation energy counts, is corrected to a cell of 432 sites, by a method's own change there, or else by that of r²SCAN (or RPBE, for RPBE+D4). In MoSi2 and WSi2 a defect's energy can converge slowly with the cell's size. So a weak binding's sign may differ at a lower coverage. "], "members": [{"member": "(103)[010] symmetric tilt boundary", "r²SCAN": -1.06, "PBEsol": -1.19, "RPBE": -1.32}, {"member": "(211) twin boundary", "r²SCAN": -3.85, "PBEsol": -3.98, "RPBE": -3.81}, {"member": "(112)[1-10] symmetric tilt boundary", "r²SCAN": -4.26, "PBEsol": -4.51, "RPBE": -4.18}, {"member": "(114)[1-10] symmetric tilt boundary", "r²SCAN": -3.61, "PBEsol": -3.67, "RPBE": -3.47}], "agreement": {"margin": 0.05, "all methods": {"on_each_member's_sign": {"agree": 4, "disagree": 0}, "on_each_pair's_order": {"agree": 6, "disagree": 0}}, "PBEsol against r²SCAN": {"on_each_member's_sign": {"agree": 4, "disagree": 0}, "on_each_pair's_order": {"agree": 6, "disagree": 0}, "mean_difference": -0.142, "mean_absolute_difference_as_percent_of_the_mean_size": 4.5, "mean_absolute_difference_in_changes_between_members_as_percent_of_their_mean_size": 5.8}, "RPBE against r²SCAN": {"on_each_member's_sign": {"agree": 4, "disagree": 0}, "on_each_pair's_order": {"agree": 6, "disagree": 0}, "mean_difference": 0.0, "mean_absolute_difference_as_percent_of_the_mean_size": 4.1, "mean_absolute_difference_in_changes_between_members_as_percent_of_their_mean_size": 12.6}}}, {"quantity": "migration barrier in the easiest direction less the perfect crystal's, in eV", "methods_and_checks": ["r²SCAN forms and saddles in the DFT code, from a learned potential's search, with the other methods as single points on those structures, scaled to their own lattices. They're at 0 K, with one defect in a small periodic cell. Each migration barrier counts from the lowest state in its own cell, so a boundary that binds the mover can have a higher one than the crystal and still carry more. A migration barrier leaves out the cost of forming the defect. Antisites weren't sought beside a guest, while one of the host's own defects stands for any small group that was found with that atom less or more. Too few measurements could be compared to pass or fail our migration barriers in conducting compounds. The mean error of r²SCAN was 1.56 eV for 3 loosely measured activation energies of guests in films of TiN (205% of their size, with all of ours too high). Such measurements disagree widely, and a film may have open gaps between its grains."], "members": [{"member": "(103)[010] symmetric tilt boundary", "r²SCAN": 0.05, "PBEsol": 0.08, "RPBE": 0.12}, {"member": "(211) twin boundary", "r²SCAN": 0.53, "PBEsol": 0.6, "RPBE": 0.53}, {"member": "(112)[1-10] symmetric tilt boundary", "r²SCAN": 0.66, "PBEsol": 0.77, "RPBE": 0.68}, {"member": "(114)[1-10] symmetric tilt boundary", "r²SCAN": -0.15, "PBEsol": -0.19, "RPBE": -0.17}], "agreement": {"margin": 0.05, "all methods": {"on_each_member's_sign": {"agree": 3, "disagree": 0, "too_close_to_tell": 1}, "on_each_pair's_order": {"agree": 6, "disagree": 0}}, "PBEsol against r²SCAN": {"on_each_member's_sign": {"agree": 3, "disagree": 0, "too_close_to_tell": 1}, "on_each_pair's_order": {"agree": 6, "disagree": 0}, "mean_difference": 0.0425, "mean_absolute_difference_as_percent_of_the_mean_size": 18.0, "mean_absolute_difference_in_changes_between_members_as_percent_of_their_mean_size": 16.8}, "RPBE against r²SCAN": {"on_each_member's_sign": {"agree": 3, "disagree": 0, "too_close_to_tell": 1}, "on_each_pair's_order": {"agree": 6, "disagree": 0}, "mean_difference": 0.0175, "mean_absolute_difference_as_percent_of_the_mean_size": 7.9, "mean_absolute_difference_in_changes_between_members_as_percent_of_their_mean_size": 10.0}}}, {"quantity": "activation energy of that mover's dilute flux in the easiest direction less the perfect crystal's, in eV (with the segregation energy counted)", "methods_and_checks": ["r²SCAN forms and saddles in the DFT code, from a learned potential's search, with the other methods as single points on those structures, scaled to their own lattices. They're at 0 K, with one defect in a small periodic cell. Each migration barrier counts from the lowest state in its own cell, so a boundary that binds the mover can have a higher one than the crystal and still carry more. A migration barrier leaves out the cost of forming the defect. Antisites weren't sought beside a guest, while one of the host's own defects stands for any small group that was found with that atom less or more. Too few measurements could be compared to pass or fail our migration barriers in conducting compounds. The mean error of r²SCAN was 1.56 eV for 3 loosely measured activation energies of guests in films of TiN (205% of their size, with all of ours too high). Such measurements disagree widely, and a film may have open gaps between its grains. The perfect crystal's energy, from which a segregation energy counts, is corrected to a cell of 432 sites, by a method's own change there, or else by that of r²SCAN (or RPBE, for RPBE+D4). In MoSi2 and WSi2 a defect's energy can converge slowly with the cell's size. So a weak binding's sign may differ at a lower coverage. "], "members": [{"member": "(103)[010] symmetric tilt boundary", "r²SCAN": -1.01, "PBEsol": -1.11, "RPBE": -1.2}, {"member": "(211) twin boundary", "r²SCAN": -3.32, "PBEsol": -3.38, "RPBE": -3.28}, {"member": "(112)[1-10] symmetric tilt boundary", "r²SCAN": -3.6, "PBEsol": -3.75, "RPBE": -3.5}, {"member": "(114)[1-10] symmetric tilt boundary", "r²SCAN": -3.76, "PBEsol": -3.86, "RPBE": -3.65}], "agreement": {"margin": 0.05, "all methods": {"on_each_member's_sign": {"agree": 4, "disagree": 0}, "on_each_pair's_order": {"agree": 6, "disagree": 0}}, "PBEsol against r²SCAN": {"on_each_member's_sign": {"agree": 4, "disagree": 0}, "on_each_pair's_order": {"agree": 6, "disagree": 0}, "mean_difference": -0.103, "mean_absolute_difference_as_percent_of_the_mean_size": 3.5, "mean_absolute_difference_in_changes_between_members_as_percent_of_their_mean_size": 3.2}, "RPBE against r²SCAN": {"on_each_member's_sign": {"agree": 4, "disagree": 0}, "on_each_pair's_order": {"agree": 6, "disagree": 0}, "mean_difference": 0.015, "mean_absolute_difference_as_percent_of_the_mean_size": 3.8, "mean_absolute_difference_in_changes_between_members_as_percent_of_their_mean_size": 11.3}}}]}